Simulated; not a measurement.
{"formula": "Cs6TlAs3", "space_group": "P2_1/m", "property": "orbital make-up of the electronic states", "method": {"name": "r²SCAN+rVV10, with Löwdin's projections of the states", "program": "our DFT code", "known_error": "In our tests on 61 crystals, our DFT code and VASP agreed within 0.05 eV on a centre and 1 point on a share nine times in ten, but another choice of orbitals often changes a share by 10 to 60% of itself, and typically moves a centre by 0.1 eV, or by 0.3 for an early metal's d and 0.7 for a metal's p."}, "notes": ["Our DFT code projects the states on free atoms' orbitals, made orthogonal by Löwdin's method, and our own script averages over energy, so counts and shares are approximate.", "A shell's centre is the mean energy of the middle 80% of its filled states, over all its element's atoms, and its marks are the means around their 10% and 90% points. Its count includes its share of the bonds, so a formally empty shell has one too.", "Energies are from the valence-band top, and states are counted down to −17 eV. A shell may have gaps between its marks, so its centre is a mean and needn't be a level. Weight in a distant band can pull a mark far out, and the centre too.", "The shares of the highest filled and the lowest empty state are means over any states that are degenerate with them. Those within 0.3 eV can differ, since a flatter band nearby can outweigh that state.", "The empty d shell of Cs isn't projected on, so the other atoms' shares take in part of that weight.", "These states are calculated without spin–orbit coupling, which would split Cs 5p and Tl 6p.", "The remaining notes are on the crystal's structure and ground state.", "Without spin–orbit coupling, a narrow gap in r²SCAN+rVV10 of a compound of Sb, Te, Hg or Tl can be too wide as well as too narrow."], "caution": "Some of these results are doubtful; see the notes after them.", "values": {"filled_shells": {"Cs 5p": {"electrons_per_atom": 5.9, "centre_eV": -9.75, "lower_mark_eV": -10.5, "upper_mark_eV": -9.0}, "Tl 6s": {"electrons_per_atom": 1.3, "centre_eV": -6.19, "lower_mark_eV": -10.1, "upper_mark_eV": -5.1}, "Tl 6p": {"electrons_per_atom": 1.9, "centre_eV": null, "lower_mark_eV": null, "upper_mark_eV": -1.0}, "As 4s": {"electrons_per_atom": 1.7, "centre_eV": -9.05, "lower_mark_eV": -11.0, "upper_mark_eV": -6.9}, "As 4p": {"electrons_per_atom": 4.4, "centre_eV": -0.71, "lower_mark_eV": -2.7, "upper_mark_eV": -0.1}}, "shares_within_0.3_eV_of_the_valence_band_top_percent": {"As 4p": 87, "Tl 6p": 1, "the rest": 12}, "shares_within_0.3_eV_of_the_conduction_band_bottom_percent": {"As 4p": 27, "As 4s": 10, "Tl 6s": 9, "Tl 6p": 2, "the rest": 51}, "shares_of_the_highest_filled_state_percent": {"As 4p": 91, "the rest": 9}, "shares_of_the_lowest_empty_state_percent": {"As 4p": 18, "As 4s": 16, "Tl 6s": 6, "the rest": 60}}, "structure": {"cell": {"a": 10.456, "b": 6.303, "c": 12.211, "beta": 101.53}, "sites": [["Cs", "2e", 0.0375, 0.25, 0.0751], ["Cs", "2e", 0.0558, 0.25, 0.454], ["Cs", "2e", 0.3718, 0.25, 0.9851], ["Cs", "2e", 0.3816, 0.25, 0.3261], ["Cs", "2e", 0.4089, 0.25, 0.6378], ["Cs", "2e", 0.7415, 0.25, 0.2161], ["Tl", "2e", 0.829, 0.25, 0.7223], ["As", "2e", 0.0868, 0.25, 0.7722], ["As", "2e", 0.6849, 0.25, 0.883], ["As", "2e", 0.7088, 0.25, 0.5075]], "relaxed_in": "r²SCAN+rVV10", "starting_structure": "a guess, made by putting other elements into another crystal's structure, and relaxing or resizing it with learned potentials"}, "ground_state": {"method": "r²SCAN+rVV10", "program": "our DFT code", "energy_above_hull_meV_per_atom": 0, "magnetic_order": "none"}, "notes_on_the_results": {"notes": ["Part of Tl 6p lies far down, among the s bands, which pull its lower mark down to −9.8 eV, and can pull its centre too, which comes out at −3.32 eV, so neither is given as a value.", "The highest energy at which Cs 5p holds most of the states is −8.82 eV, with no empty range between that and the next filled states.", "The rest of the states lies in shells that aren't named, such as most elements' outer s, or in no orbital, as between the atoms. At the conduction-band bottom it is so large that the named shells are a poor description. Most metals' empty p shells aren't projected on, so their neighbours' counts and shares take in part of that weight."]}, "run_times": {"this_property": ["Our DFT code, r²SCAN+rVV10 single point with density of states (20 atoms, 36 k-points, 270-point k-mesh for the density of states): 1.8 min on 16 vCPUs (Intel Xeon)."]}}